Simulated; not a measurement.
{"formula": "SrAl4Sb2O12", "space_group": "I4/m", "property": "dielectric response", "method": {"name": "r²SCAN perturbation theory, at 0 K", "program": "dft", "known_error": "In our tests against measurements, in r²SCAN, electronic permittivities of main-group and closed-shell compounds were typically 4% too high (65 crystals), and static ones under 20 were 4% off (85, mostly measured at room temperature)."}, "notes": ["The indices and the reflectance, at normal incidence, hold well below the gap and above the vibrations, and the polarisability is by Clausius and Mossotti's relation. A single permittivity is a mean over directions, and the single index and the reflectance follow from the mean electronic permittivity. The principal indices are listed lowest first, and the birefringence is their spread.", "Tensors have x along a and y in the plane of a and b, and a Born tensor is that of the atom at its site's listed position, with a row for each direction of the field. An element's sites are numbered in the structure's order.", "The listed frequencies are harmonic, at Γ and transverse, with each degenerate set given once. Stability away from Γ wasn't calculated.", "The values leave out spin–orbit coupling.", "The remaining notes are on the crystal's structure and ground state.", "The gap in r²SCAN is typically 20 to 30% too narrow, by our tests."], "structure": {"cell": {"a": 9.792, "c": 8.779}, "sites": [["Sr", "4e", 0, 0, 0.224], ["Al", "16i", 0.1489, 0.3334, 0.1658], ["Sb", "8h", 0.1648, 0.6488, 0], ["O", "8h", 0.1489, 0.1981, 0], ["O", "8h", 0.1584, 0.4513, 0], ["O", "16i", 0.0395, 0.6679, 0.174], ["O", "16i", 0.1543, 0.1986, 0.3304]], "relaxed_in": "r²SCAN", "starting_structure": "a guess, made by putting other elements into another crystal's structure, and relaxing or resizing it with learned potentials"}, "values": {"static_permittivity": 12.7, "electronic_permittivity": 3.25, "ionic_permittivity": 9.44, "refractive_index": 1.8, "principal_refractive_indices": [1.787, 1.787, 1.831], "birefringence": 0.044, "reflectance_below_the_gap": 0.082, "electronic_polarisability_Å3_per_formula_unit": 21.5, "static_permittivity_tensor": [[13.1, 0, 0], [0, 13.1, 0], [0, 0, 12.0]], "electronic_permittivity_tensor": [[3.19, 0, 0], [0, 3.19, 0], [0, 0, 3.35]], "born_charges_e": [{"site": "Sr", "mean": 2.69, "tensor": [[2.98, -0.06, 0], [0.06, 2.98, 0], [0, 0, 2.1]]}, {"site": "Al", "mean": 2.96, "tensor": [[3.0, -0.36, -0.16], [-0.36, 2.61, -0.21], [0.09, 0.06, 3.25]]}, {"site": "Sb", "mean": 4.44, "tensor": [[4.09, 0.48, 0], [0.42, 4.35, 0], [0, 0, 4.88]]}, {"site": "O1", "mean": -1.97, "tensor": [[-2.05, 0.26, 0], [0.22, -1.89, 0], [0, 0, -1.97]]}, {"site": "O2", "mean": -1.95, "tensor": [[-1.29, 0.01, 0], [-0.04, -2.59, 0], [0, 0, -1.96]]}, {"site": "O3", "mean": -1.96, "tensor": [[-2.42, 0.04, 0.15], [-0.01, -1.34, -0.02], [0.08, -0.02, -2.11]]}, {"site": "O4", "mean": -1.93, "tensor": [[-1.85, 0.08, -0.09], [0.18, -1.8, -0.23], [-0.04, -0.2, -2.13]]}], "infrared_active_frequencies_cm-1": [63, 90, 170, 218, 270, 288, 299, 310, 323, 390, 391, 410, 410, 437, 443, 497, 515, 541, 542, 595, 622, 641, 658, 665, 757, 781, 803], "permittivity_that_each_adds": [1.03, 3.78, 0.0, 0.0, 0.16, 0.09, 0.13, 0.37, 0.06, 0.28, 0.65, 0.01, 0.08, 0.3, 0.05, 0.02, 0.97, 0.23, 0.87, 0.11, 0.0, 0.02, 0.01, 0.08, 0.01, 0.07, 0.08], "other_optical_frequencies_cm-1": [81, 102, 136, 143, 160, 169, 180, 191, 194, 241, 241, 256, 261, 321, 322, 333, 355, 362, 377, 380, 383, 401, 414, 425, 434, 440, 441, 458, 468, 468, 471, 492, 493, 502, 521, 523, 532, 555, 559, 576, 582, 593, 595, 595, 614, 628, 646, 650, 694, 711, 725, 737, 741, 767, 782, 846], "highest_polar_longitudinal_frequency_cm-1": 860}, "ground_state": {"method": "r²SCAN", "program": "dft", "energy_above_hull_meV_per_atom": 1, "magnetic_order": "none"}, "notes_on_the_results": {"notes": ["Of the 9.44 that the ions add to the mean permittivity, 3.78 comes from the vibration at 90 cm⁻¹ (kinetic energy 84% Sr), 1.03 from that at 63 cm⁻¹ (86% Sr) and 0.97 from that at 515 cm⁻¹ (56% O and 44% Al). The polar vibrations' mean frequency, weighted by what each adds and taken over inverse squares, is 112 cm⁻¹.", "The lowest optical vibration's kinetic energy is 86% Sr, and the highest one's 87% O and 11% Al.", "The structure's symmetry forbids piezoelectricity."]}, "run_times": {"this_property": ["r²SCAN DFPT Γ-point phonons, permittivity and Born charges with their ground state (38 atoms, 3×3×3 k-mesh, further k-points of its own for the field's response): 68 s on 16 vCPUs (AMD EPYC)."]}}